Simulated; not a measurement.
{"formula": "Gd2GeO4(CO3)", "space_group": "P-1", "property": "magnetic ordering temperature, exchange couplings and magnons", "method": {"name": "r²SCAN fit to collinear orders' energies, with a classical Monte Carlo", "program": "The DFT code and UppASD 6.0.2", "known_error": "Our tests had too few crystals with such spins to give its error."}, "notes": ["These values belong to the calculated collinear order, which may well not be the real one, and another order would have others.", "The couplings are from the energies of collinear orders, with the relaxed crystal held. 14 runs were made, in cells of up to 44 atoms. The k-meshes have 18 to 48 points.", "The Curie–Weiss temperature is much rougher than an ordering temperature, and can have the wrong sign where couplings compete.", "A coupling's neighbours are the number of such pairs that an atom of its first site has, on average.", "With the same couplings, quantum spins S would have mean-field and Curie–Weiss temperatures (S + 1)/S times as large as these classical ones.", "The model leaves out the spins' dipolar energy, which matters where they order at a few kelvin.", "An element's sites are numbered as they come in the structure.", "The remaining notes are on the crystal's structure and ground state.", "The gap in r²SCAN is typically 20 to 30% too narrow, by our tests.", "r²SCAN can choose the wrong magnetic order, or give one to a crystal that really has none."], "values": {"neel_temperature_K": 1.6, "mean_field_temperature_K": 4.8, "curie_weiss_temperature_K": -4.9, "model_keeps_the_order": null, "magnon_bandwidth_meV": null, "mean_spins_with_what_they_induce_μB": {"Gd1": 7.0, "Gd2": 7.0}, "chief_couplings": [{"pair": "Gd2–Gd2", "distance_Å": 3.61, "neighbours": 1, "spins": "opposed", "J_meV": -0.75}, {"pair": "Gd2–Gd2", "distance_Å": 3.96, "neighbours": 1, "spins": "opposed", "J_meV": -0.13}, {"pair": "Gd1–Gd1", "distance_Å": 3.69, "neighbours": 1, "spins": "opposed", "J_meV": -0.59}, {"pair": "Gd1–Gd2", "distance_Å": 3.73, "neighbours": 1, "spins": "opposed", "J_meV": -0.22}, {"pair": "Gd1–Gd2", "distance_Å": 3.84, "neighbours": 1, "spins": "opposed", "J_meV": -0.29}, {"pair": "Gd1–Gd2", "distance_Å": 3.97, "neighbours": 1, "spins": "parallel", "J_meV": -0.06}, {"pair": "Gd1–Gd2", "distance_Å": 4.73, "neighbours": 1, "spins": "parallel", "J_meV": 0.05}]}, "structure": {"cell": {"a": 6.635, "b": 6.755, "c": 6.827, "alpha": 96.85, "beta": 116.13, "gamma": 92.39}, "sites": [["Gd", "2i", 0.2432, 0.3304, 0.3143], ["Gd", "2i", 0.2508, 0.0877, 0.7984], ["Ge", "2i", 0.2388, 0.8398, 0.2576], ["C", "2i", 0.3059, 0.5896, 0.7696], ["O", "2i", 0.0326, 0.2524, 0.9447], ["O", "2i", 0.1612, 0.7142, 0.7551], ["O", "2i", 0.1626, 0.0244, 0.4156], ["O", "2i", 0.2356, 0.4064, 0.6692], ["O", "2i", 0.3783, 0.6613, 0.4144], ["O", "2i", 0.3929, 0.9788, 0.1595], ["O", "2i", 0.4823, 0.3549, 0.1222]], "relaxed_in": "r²SCAN", "starting_structure": "a guess, made by putting other elements into another crystal's structure, and relaxing or resizing it with learned potentials"}, "ground_state": {"method": "r²SCAN", "program": "dft", "energy_above_hull_meV_per_atom": 0, "magnetic_order": "antiferromagnetic"}, "notes_on_the_results": {"notes": ["They are fitted to E = −Σ J e·e over pairs of unit vectors, so a positive J favours parallel spins. There are 7 couplings, out to 4.7 Å, which take in those of longer bonds. The fit misses the energies by 0.01 meV per spin, where those energies span 1.3 meV per spin.", "All of one atom's couplings add up to: Gd1 +1.09, Gd2 +1.38 meV. In such a sum each counts as positive where it favours this order. In the model, parallel spins lie 1.2 meV per spin above this order, with the structure held.", "Cooled in UppASD, the model ends in a spiral or canted state, under 0.01 meV per spin below this order. That gain is 0.4% of the cooled state's energy. In that state the Gd2–Gd2 pairs at 3.96 Å that are opposed in this order have a mean cosine of +0.13, and the Gd1–Gd2 pairs at 3.97 Å that are parallel in this order have a mean cosine of −0.24. The gain is under twice what the fit misses its own energies by, so it doesn't show which state is really lower.", "In a classical Monte Carlo (UppASD) the cooled state orders at 1.6 K, against 4.8 K in mean field. That state isn't the collinear order that was calculated, but is nearly level with it and has no net moment either, so its temperatures are taken for the crystal's."]}, "run_times": {"this_property": ["r²SCAN single point, 14 runs (spin-polarised): from 7 s (22 atoms, 48 k-points) to 35 s (44 atoms, 18 k-points) on 16 vCPUs, summing to 4.0 min.", "UppASD, classical Heisenberg Monte Carlo temperature scan with the model's ground state (4 spins and 11 couplings per cell, supercells of some thousands of spins): 60 s on 16 vCPUs (AMD EPYC).", "Together these used 79 vCPU-minutes."]}}